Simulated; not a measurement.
{"formula": "SnAs2O7", "space_group": "P2_1/c", "property": "effective masses", "method": {"name": "r²SCAN without spin–orbit coupling or phonons, as the bare bands' conductivity masses, averaged over each edge's carriers at 300 K", "program": "The DFT code and BoltzTraP2 26.3.1", "known_error": "We have no test on bands as narrow as its holes', whose masses depend strongly on the functional, and whose real carriers often hop as small polarons, while in our tests the electrons' masses of 12 semiconductors were 8% off HSE06's."}, "notes": ["A carrier's mass is the harmonic mean over directions.", "The distance to the next band is the least at one k-point, among the states within 0.1 eV of the edge.", "Values are capped at 50 mₑ. A heavier mass is only rough, and the interpolation's noise can make it far too light.", "The remaining notes are on the crystal's structure and ground state.", "The gap in r²SCAN is typically 20 to 30% too narrow, by our tests."], "caution": "The crystal's structure or ground state is in some doubt; see the notes after the results.", "structure": {"cell": {"a": 5.163, "b": 13.093, "c": 9.683, "beta": 121.03}, "sites": [["Sn", "4e", 0.1447, 0.154, 0.3453], ["As", "4e", 0.262, 0.6868, 0.5647], ["As", "4e", 0.3745, 0.0159, 0.6918], ["O", "4e", 0.0497, 0.1801, 0.1166], ["O", "4e", 0.1415, 0.5303, 0.2484], ["O", "4e", 0.2009, 0.7468, 0.1926], ["O", "4e", 0.22, 0.1165, 0.5692], ["O", "4e", 0.3122, 0.5598, 0.6318], ["O", "4e", 0.4191, 0.2192, 0.9292], ["O", "4e", 0.4848, 0.5731, 0.1101]], "relaxed_in": "r²SCAN", "starting_structure": "a guess, made by putting other elements into another crystal's structure, and relaxing or resizing it with learned potentials"}, "values": {"electron_mass_mₑ": 0.49, "electron_masses_by_direction_mₑ": {"along b": 0.48, "across that direction": 0.49}, "electron_density_of_states_mass_mₑ": 0.48, "effective_density_of_conduction_states_at_300_K_per_cm3": 8.4e+18, "conduction_bottom_at": "Γ", "distance_to_the_next_conduction_band_eV": 0.83, "hole_mass_mₑ": 14, "hole_masses_by_direction_mₑ": {"along a": 6.0, "normal to the ab plane": 31, "along b": "over 50"}, "hole_density_of_states_mass_mₑ": 13, "effective_density_of_valence_states_at_300_K_per_cm3": 1.2e+21, "valence_top_at": "Γ", "distance_to_the_next_valence_band_eV": 0.0}, "ground_state": {"method": "r²SCAN", "program": "dft", "energy_above_hull_meV_per_atom": 0, "magnetic_order": "none"}, "notes_on_the_results": {"notes": ["Holes, whose edge lies at Γ: 6.05 mₑ along a, 31.2 normal to the ab plane and 53 along b, with a harmonic mean of 13.9. Their density-of-states mass, with all bands and valleys, is 13.5 mₑ. At the edge's own wavevector, the next band lies 0.03 eV lower. Among the states within 0.1 eV of the edge, that vertical distance falls to zero.", "The remaining notes are on the crystal's structure and ground state.", "Learned potentials relaxed some other structures of this formula and put them higher, and DFT didn't calculate them, so one may still be lower."]}, "run_times": {"this_property": ["r²SCAN single point with band energies, 7 runs (40 atoms, 24 k-points): from 10 s (bands at 1 k-point) to 2.0 min (bands at 320 k-points) on 16 vCPUs (AMD EPYC), summing to 6.1 min.", "BoltzTraP2, band interpolation and Boltzmann transport (40 atoms, 17 bands, 334 irreducible k-points): 14 s on 4 vCPUs (Intel Xeon).", "Together these used 98 vCPU-minutes."]}}